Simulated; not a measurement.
{"series": "Thermal ALD on Mo₅Si₃(110) with SiCl4 and then H2", "what_changes": "the metal's precursor", "about": "These values are gathered from the members' own records, and the series may have further members that aren't given here. A pair of members is compared in the methods that have both. The methods disagree on it if two put it in opposite orders, each by more than any stated margin, and it's otherwise too close to tell if one is within that margin. Signs are counted likewise. A percentage is null where the mean size is within the margin. Agreement between methods doesn't show that they're right.", "quantities": [{"quantity": "the lowest temperature at which the film grows, limited or not, in K", "methods_and_checks": ["Our own mean-field simulations of thermal ALD on one face of the film, every 25 °C from 50 to 650 °C, with rate constants from plane-wave DFT: rev-vdW-DF2's structures and vibrations, and each functional's single points. Doses are 10 Pa of the precursor for 2 s and 100 Pa of each co-reactant for 10 s. optB88-vdW is close kin to rev-vdW-DF2, and RPBE has no dispersion, which can give a molecule a false barrier to landing. The model has only the film's own surface and buries free carbon only where a quantity says so, so it can miss the decomposition that ends a real window. It assumes that by-products never return, so that an uphill cycle can run, that a dose of Si or B limits itself, and that just one layer of a compound film can react in a cycle, and mixes freely. It also assumes that H and a co-reactant's own species don't crowd the precursor's, though in DFT's layers they do. Many windows rest on that, so a note gives rev-vdW-DF2's value with shared crowding where it differs. Each cycle has its own list of steps, whose choice can change a carbon-bearing precursor's growth hundreds of times, and decide whether there is any. A full layer can jam, since a step's products need their whole size in it, which can give a false lack of growth. Growth can be very sensitive to those sizes: making one residue 7% smaller cut one cycle's a hundredfold, and giving fragments that differ only in H their own sizes, in place of one, moved some onsets by over 200 K, in several functionals alike. Growth counts as the film's where it's near its composition, the precursor doesn't go on depositing with its residues, and no one foreign solid stays favoured, with over one atom a nm² of its foreign elements on the face, through all the doses (in unlimited growth, the precursor's) of the last cycle, or of most of the last ones where they swing. One usually is after some dose, so a real film may be impure. Growth doesn't count as self-limited where a longer dose of the precursor, or of a co-reactant with Al or Zn, was found to raise the deposit steeply, to several layers. All four functionals put every checked deposition from a halide, a carbonyl or RuO4 too far uphill, by about half of its enthalpy's mean size, so a lack of growth, or etching, may be false even where they agree. This model missed our pass mark against published processes (70% of each outcome right, and temperatures within 50 K, better than guessing their median and 75% in order). So did an earlier version, whose cases guided its changes. It ran at its own doses, on flat faces, and is fitted to no case, but wasn't built blind to any. Growth counted, self-limited or not, at any temperature that the paper tried, unless one foreign solid stayed favoured. The figures are rev-vdW-DF2's. Its new cases are too few for a pass. Of 6 processes that grew the metal, it grew it in 3, but all of those are just old cases with one more dose. In 6 that grew an oxide or a nitride, it grew no metal, but nothing else either. For 7 precursors, its temperatures of decomposition were a mean 219 K from the published ones (42% of the absolute temperature; +162 K with its sign), or 120 K (23%; +40 K) if their carbon can become graphite, against 85 K for guessing their median. Many of the published ones are only upper bounds, and one is disputed. On the old cases, which are no test of the changes, it grew the metal in 19 of the 24 that did (RPBE in 4, and rev-vdW-DF2 in 2 if every adsorbate crowds every other), and wrongly in 3 of the 11 that didn't. It was off by 78 K (16%; +58 K) in 18 lowest reported temperatures of growth, against 47 K for guessing, and by 267 K (50%; +255 K) in 8 of decomposition, or 126 K (24%; +37 K) with graphite, against 86 K. Temperatures outside 50 to 650 °C count as those ends, and without graphite 9 of the 15 precursors didn't decompose below 650 °C. Most of the processes that grew the metal burn the ligands of Ru, Rh or Ir, and none confirms the model's growth from a chloride, or of a silicide or an aluminide. The model also missed our pass mark on published processes for Co, Cu, Ni, Pt, W and four nitrides, with no silicide or aluminide among them. They were listed beforehand, but the model was then changed after runs on closely related cycles, and a few weren't calculated. In rev-vdW-DF2 it grew the metal in 13 of 15 that did (7 if every adsorbate crowds every other, and 4 in RPBE), though two of those were only a Cu precursor's own decomposition. The count stayed at 13 until more of nitrogen's steps were added, which made it 14, but that came after these results had been seen, so the gain is no test. It grew the metal in just 2 of 12 more that had been set aside as poorer tests. It grew a conducting nitride in 2 of 10 that did, and only from 450 °C. Of 28 that gave an oxide, another nitride or nothing, it wrongly grew the conductor in 11 (4 with that crowding), and nothing in 14. With O₂ or O₃ as the only co-reactant, all 12 processes of Co, Cu, Ni and W really gave oxides, but it gave the metal in 7. It was off by a mean 122 K (23% of the absolute temperature; +89 K with its sign) in 11 lowest reported temperatures of growth, most of all on the nitrides, against 79 K for guessing their median. In 11 temperatures of decomposition, many only bounds and none on Cu or Ni, it was off by 264 K (51%; +264 K), or 135 K (26%; +84 K) with graphite, against 66 K. Those figures count as 650 °C the 2 that didn't grow below that, and the 7 that didn't decompose (1 with graphite)."], "members": [{"member": "Mo((CH3)3CN)2(N(CH3)2)2", "note": "None up to 923 K in rev-vdW-DF2, r²SCAN+rVV10, optB88-vdW and RPBE. The cycles already deposit from 748 K in rev-vdW-DF2 (solid Si3N4), and only the favouring of that solid keeps this from counting. How much of it would form wasn't calculated. Any metal from the precursor by itself grows at this compound face's rates, though it would soon cover the face, so such growth may be false. The precursor's carbon has no sink in the model's main runs, so any that stays shuts the face, and limits the growth by assumption. A lack of deposition by the precursor alone, or a window's upper end, is therefore no sign that it's stable. In the other limit, if its carbon can also become graphite with no barrier, which may be too easy, the precursor alone first goes on depositing at 475 °C in rev-vdW-DF2. Only bare C atoms and chains become graphite, so any other fragments can jam the face, and delay that by over 100 K. Near or below the simulated amounts of N*, DFT's layers rebuild the face or react, so their saturation is unsure, and a real face may go on reacting."}, {"member": "Mo(C6H6)2", "note": "None up to 923 K in optB88-vdW and RPBE. With shared crowding, none. The cycles already deposit from 748 K in rev-vdW-DF2 (solid C), 823 K in r²SCAN+rVV10 (solid C) and 673 K in optB88-vdW (solid C), and only the favouring of that solid keeps this from counting. How much of it would form wasn't calculated. The precursor's carbon has no sink in the model's main runs, so any that stays shuts the face, and limits the growth by assumption. A lack of deposition by the precursor alone, or a window's upper end, is therefore no sign that it's stable. In the other limit, if its carbon can also become graphite with no barrier, which may be too easy, the precursor alone first goes on depositing at 500 °C in rev-vdW-DF2. Only bare C atoms and chains become graphite, so any other fragments can jam the face, and delay that by over 100 K. ", "rev-vdW-DF2": 798.0, "r²SCAN+rVV10": 873.0}, {"member": "Mo(CO)6", "note": "None up to 923 K in RPBE. Any metal from the precursor by itself grows at this compound face's rates, though it would soon cover the face, so such growth may be false. The precursor's carbon has no sink in the model's main runs, so any that stays shuts the face, and limits the growth by assumption. A lack of deposition by the precursor alone, or a window's upper end, is therefore no sign that it's stable. In the other limit, if its carbon can also become graphite with no barrier, which may be too easy, the precursor alone first goes on depositing at 450 °C in rev-vdW-DF2. Only bare C atoms and chains become graphite, so any other fragments can jam the face, and delay that by over 100 K.", "rev-vdW-DF2": 848.0, "r²SCAN+rVV10": 698.0, "optB88-vdW": 748.0}, {"member": "Mo(N(CH3)2)4", "note": "None up to 923 K in rev-vdW-DF2, r²SCAN+rVV10, optB88-vdW and RPBE. Any metal from the precursor by itself grows at this compound face's rates, though it would soon cover the face, so such growth may be false. The precursor's carbon has no sink in the model's main runs, so any that stays shuts the face, and limits the growth by assumption. A lack of deposition by the precursor alone, or a window's upper end, is therefore no sign that it's stable. In the other limit, if its carbon can also become graphite with no barrier, which may be too easy, the precursor alone first goes on depositing at 200 °C in rev-vdW-DF2. Only bare C atoms and chains become graphite, so any other fragments can jam the face, and delay that by over 100 K."}, {"member": "MoBr4", "note": "None up to 923 K in rev-vdW-DF2, r²SCAN+rVV10, optB88-vdW and RPBE. Any metal from the precursor by itself grows at this compound face's rates, though it would soon cover the face, so such growth may be false. MoBr3 leaves as fast as its vapour pressure in the model allows at 350 to 400 °C in rev-vdW-DF2; 400 to 425 °C in r²SCAN+rVV10; 375 to 400 °C in optB88-vdW. That rate is an upper bound, and the pressure can be several powers of ten off, so any etching, onset or end of growth there is unsure."}, {"member": "MoCl4", "note": "None up to 923 K in rev-vdW-DF2, r²SCAN+rVV10, optB88-vdW and RPBE. MoCl3 leaves as fast as its vapour pressure in the model allows at 350 °C in r²SCAN+rVV10; 375 °C in optB88-vdW. That rate is an upper bound, and the pressure can be several powers of ten off, so any etching, onset or end of growth there is unsure."}, {"member": "MoCl5", "note": "None up to 923 K in rev-vdW-DF2, r²SCAN+rVV10, optB88-vdW and RPBE. Up to 400 °C the film is etched as MoCl4 in only some functionals (400 °C in RPBE), so that may be their error. Near or below the simulated amounts of Cl*, DFT's layers rebuild the face or react, so their saturation is unsure, and a real face may go on reacting."}, {"member": "MoF5", "note": "None up to 923 K in rev-vdW-DF2, r²SCAN+rVV10, optB88-vdW and RPBE. Any metal from the precursor by itself grows at this compound face's rates, though it would soon cover the face, so such growth may be false. MoF4 leaves as fast as its vapour pressure in the model allows at 100 to 150 °C in rev-vdW-DF2; 200 to 275 °C in r²SCAN+rVV10; 150 to 225 °C in optB88-vdW. That rate is an upper bound, and the pressure can be several powers of ten off, so any etching, onset or end of growth there is unsure. Growth counts as self-limited at 575 to 650 °C in r²SCAN+rVV10, though it's unlimited at a lower temperature. Only thresholds tell the two apart, so it may still rise in step with the dose. Near or below the simulated amounts of F*, DFT's layers rebuild the face or react, so their saturation is unsure, and a real face may go on reacting."}, {"member": "MoF6", "note": "None up to 923 K in rev-vdW-DF2, r²SCAN+rVV10, optB88-vdW and RPBE. Near or below the simulated amounts of F*, DFT's layers rebuild the face or react, so their saturation is unsure, and a real face may go on reacting."}, {"member": "MoH2Cp2", "note": "None up to 923 K in rev-vdW-DF2, r²SCAN+rVV10, optB88-vdW and RPBE. The cycles already deposit from 873 K in rev-vdW-DF2 (solid C) and 823 K in optB88-vdW (solid C), and only the favouring of that solid keeps this from counting. How much of it would form wasn't calculated. The precursor's carbon has no sink in the model's main runs, so any that stays shuts the face, and limits the growth by assumption. A lack of deposition by the precursor alone, or a window's upper end, is therefore no sign that it's stable. In the other limit, if its carbon can also become graphite with no barrier, which may be too easy, the precursor alone first goes on depositing at 625 °C in rev-vdW-DF2. Only bare C atoms and chains become graphite, so any other fragments can jam the face, and delay that by over 100 K. "}, {"member": "MoI4", "note": "None up to 923 K in RPBE. With shared crowding, none. Any metal from the precursor by itself grows at this compound face's rates, though it would soon cover the face, so such growth may be false. MoI3 leaves as fast as its vapour pressure in the model allows at 400 to 500 °C in rev-vdW-DF2; 425 to 550 °C in r²SCAN+rVV10; 425 to 500 °C in optB88-vdW. That rate is an upper bound, and the pressure can be several powers of ten off, so any etching, onset or end of growth there is unsure. In rev-vdW-DF2 MoI4's dose is over 10,000 times its vapour pressure at 50 to 75 °C, so it would probably just condense there. The model doesn't let it, so any growth there may be false. Growth counts as self-limited at 500 to 525 °C in r²SCAN+rVV10, though it's unlimited at a lower temperature. Only thresholds tell the two apart, so it may still rise in step with the dose.", "rev-vdW-DF2": 698.0, "r²SCAN+rVV10": 773.0, "optB88-vdW": 673.0}, {"member": "MoO2Br2", "note": "None up to 923 K in rev-vdW-DF2, r²SCAN+rVV10, optB88-vdW and RPBE. MoOBr2 or SiO leaves as fast as its vapour pressure in the model allows at 550 to 600 °C in rev-vdW-DF2; 375 °C in r²SCAN+rVV10; 550 to 625 °C in optB88-vdW. That rate is an upper bound, and the pressure can be several powers of ten off, so any etching, onset or end of growth there is unsure. Near or below the simulated amounts of O*, DFT's layers rebuild the face or react, so their saturation is unsure, and a real face may go on reacting."}, {"member": "MoO2Cl2", "note": "None up to 923 K in rev-vdW-DF2, r²SCAN+rVV10, optB88-vdW and RPBE. MoOCl2 or SiO leaves as fast as its vapour pressure in the model allows at 550 to 650 °C in rev-vdW-DF2; 350 °C in r²SCAN+rVV10; 550 to 650 °C in optB88-vdW. That rate is an upper bound, and the pressure can be several powers of ten off, so any etching, onset or end of growth there is unsure. Near or below the simulated amounts of O*, DFT's layers rebuild the face or react, so their saturation is unsure, and a real face may go on reacting."}, {"member": "MoOCl4", "note": "None up to 923 K in rev-vdW-DF2, r²SCAN+rVV10, optB88-vdW and RPBE. SiO leaves as fast as its vapour pressure in the model allows at 600 °C in rev-vdW-DF2. That rate is an upper bound, and the pressure can be several powers of ten off, so any etching, onset or end of growth there is unsure. Up to 400 °C the film is etched as MoOCl3 in only some functionals (225 and 275 to 400 °C in RPBE), so that may be their error. Near or below the simulated amounts of O*, DFT's layers rebuild the face or react, so their saturation is unsure, and a real face may go on reacting."}], "agreement": {"margin": 25.0, "all methods": {"on_each_member's_sign": {"agree": 3, "disagree": 0}, "on_each_pair's_order": {"agree": 1, "disagree": 2}}, "r²SCAN+rVV10 against rev-vdW-DF2": {"on_each_member's_sign": {"agree": 3, "disagree": 0}, "on_each_pair's_order": {"agree": 1, "disagree": 2}, "mean_difference": 0.0, "mean_absolute_difference_as_percent_of_the_mean_size": 12.8, "mean_absolute_difference_in_changes_between_members_as_percent_of_their_mean_size": 150.0}, "optB88-vdW against rev-vdW-DF2": {"on_each_member's_sign": {"agree": 2, "disagree": 0}, "on_each_pair's_order": {"agree": 1, "disagree": 0}, "mean_difference": -62.5, "mean_absolute_difference_as_percent_of_the_mean_size": 8.1, "mean_absolute_difference_in_changes_between_members_as_percent_of_their_mean_size": 50.0}}}, {"quantity": "the lowest temperature at which the precursor by itself goes on depositing its metal, or a carbide, nitride, oxide or phosphide of it, in K", "methods_and_checks": ["Our own mean-field simulations of thermal ALD on one face of the film, every 25 °C from 50 to 650 °C, with rate constants from plane-wave DFT: rev-vdW-DF2's structures and vibrations, and each functional's single points. Doses are 10 Pa of the precursor for 2 s and 100 Pa of each co-reactant for 10 s. optB88-vdW is close kin to rev-vdW-DF2, and RPBE has no dispersion, which can give a molecule a false barrier to landing. The model has only the film's own surface and buries free carbon only where a quantity says so, so it can miss the decomposition that ends a real window. It assumes that by-products never return, so that an uphill cycle can run, that a dose of Si or B limits itself, and that just one layer of a compound film can react in a cycle, and mixes freely. It also assumes that H and a co-reactant's own species don't crowd the precursor's, though in DFT's layers they do. Many windows rest on that, so a note gives rev-vdW-DF2's value with shared crowding where it differs. Each cycle has its own list of steps, whose choice can change a carbon-bearing precursor's growth hundreds of times, and decide whether there is any. A full layer can jam, since a step's products need their whole size in it, which can give a false lack of growth. Growth can be very sensitive to those sizes: making one residue 7% smaller cut one cycle's a hundredfold, and giving fragments that differ only in H their own sizes, in place of one, moved some onsets by over 200 K, in several functionals alike. Growth counts as the film's where it's near its composition, the precursor doesn't go on depositing with its residues, and no one foreign solid stays favoured, with over one atom a nm² of its foreign elements on the face, through all the doses (in unlimited growth, the precursor's) of the last cycle, or of most of the last ones where they swing. One usually is after some dose, so a real film may be impure. Growth doesn't count as self-limited where a longer dose of the precursor, or of a co-reactant with Al or Zn, was found to raise the deposit steeply, to several layers. All four functionals put every checked deposition from a halide, a carbonyl or RuO4 too far uphill, by about half of its enthalpy's mean size, so a lack of growth, or etching, may be false even where they agree. This model missed our pass mark against published processes (70% of each outcome right, and temperatures within 50 K, better than guessing their median and 75% in order). So did an earlier version, whose cases guided its changes. It ran at its own doses, on flat faces, and is fitted to no case, but wasn't built blind to any. Growth counted, self-limited or not, at any temperature that the paper tried, unless one foreign solid stayed favoured. The figures are rev-vdW-DF2's. Its new cases are too few for a pass. Of 6 processes that grew the metal, it grew it in 3, but all of those are just old cases with one more dose. In 6 that grew an oxide or a nitride, it grew no metal, but nothing else either. For 7 precursors, its temperatures of decomposition were a mean 219 K from the published ones (42% of the absolute temperature; +162 K with its sign), or 120 K (23%; +40 K) if their carbon can become graphite, against 85 K for guessing their median. Many of the published ones are only upper bounds, and one is disputed. On the old cases, which are no test of the changes, it grew the metal in 19 of the 24 that did (RPBE in 4, and rev-vdW-DF2 in 2 if every adsorbate crowds every other), and wrongly in 3 of the 11 that didn't. It was off by 78 K (16%; +58 K) in 18 lowest reported temperatures of growth, against 47 K for guessing, and by 267 K (50%; +255 K) in 8 of decomposition, or 126 K (24%; +37 K) with graphite, against 86 K. Temperatures outside 50 to 650 °C count as those ends, and without graphite 9 of the 15 precursors didn't decompose below 650 °C. Most of the processes that grew the metal burn the ligands of Ru, Rh or Ir, and none confirms the model's growth from a chloride, or of a silicide or an aluminide. The model also missed our pass mark on published processes for Co, Cu, Ni, Pt, W and four nitrides, with no silicide or aluminide among them. They were listed beforehand, but the model was then changed after runs on closely related cycles, and a few weren't calculated. In rev-vdW-DF2 it grew the metal in 13 of 15 that did (7 if every adsorbate crowds every other, and 4 in RPBE), though two of those were only a Cu precursor's own decomposition. The count stayed at 13 until more of nitrogen's steps were added, which made it 14, but that came after these results had been seen, so the gain is no test. It grew the metal in just 2 of 12 more that had been set aside as poorer tests. It grew a conducting nitride in 2 of 10 that did, and only from 450 °C. Of 28 that gave an oxide, another nitride or nothing, it wrongly grew the conductor in 11 (4 with that crowding), and nothing in 14. With O₂ or O₃ as the only co-reactant, all 12 processes of Co, Cu, Ni and W really gave oxides, but it gave the metal in 7. It was off by a mean 122 K (23% of the absolute temperature; +89 K with its sign) in 11 lowest reported temperatures of growth, most of all on the nitrides, against 79 K for guessing their median. In 11 temperatures of decomposition, many only bounds and none on Cu or Ni, it was off by 264 K (51%; +264 K), or 135 K (26%; +84 K) with graphite, against 66 K. Those figures count as 650 °C the 2 that didn't grow below that, and the 7 that didn't decompose (1 with graphite)."], "members": [{"member": "Mo((CH3)3CN)2(N(CH3)2)2", "note": "No temperature can be given in RPBE. Any metal from the precursor by itself grows at this compound face's rates, though it would soon cover the face, so such growth may be false. The precursor's carbon has no sink in the model's main runs, so any that stays shuts the face, and limits the growth by assumption. A lack of deposition by the precursor alone, or a window's upper end, is therefore no sign that it's stable. In the other limit, if its carbon can also become graphite with no barrier, which may be too easy, the precursor alone first goes on depositing at 475 °C in rev-vdW-DF2. Only bare C atoms and chains become graphite, so any other fragments can jam the face, and delay that by over 100 K. Near or below the simulated amounts of N*, DFT's layers rebuild the face or react, so their saturation is unsure, and a real face may go on reacting.", "rev-vdW-DF2": 748.0, "r²SCAN+rVV10": 848.0, "optB88-vdW": 798.0}, {"member": "Mo(C6H6)2", "note": "No temperature can be given in rev-vdW-DF2, r²SCAN+rVV10, optB88-vdW and RPBE. The precursor's carbon has no sink in the model's main runs, so any that stays shuts the face, and limits the growth by assumption. A lack of deposition by the precursor alone, or a window's upper end, is therefore no sign that it's stable. In the other limit, if its carbon can also become graphite with no barrier, which may be too easy, the precursor alone first goes on depositing at 500 °C in rev-vdW-DF2. Only bare C atoms and chains become graphite, so any other fragments can jam the face, and delay that by over 100 K."}, {"member": "Mo(CO)6", "note": "No temperature can be given in RPBE. Any metal from the precursor by itself grows at this compound face's rates, though it would soon cover the face, so such growth may be false. The precursor's carbon has no sink in the model's main runs, so any that stays shuts the face, and limits the growth by assumption. A lack of deposition by the precursor alone, or a window's upper end, is therefore no sign that it's stable. In the other limit, if its carbon can also become graphite with no barrier, which may be too easy, the precursor alone first goes on depositing at 450 °C in rev-vdW-DF2. Only bare C atoms and chains become graphite, so any other fragments can jam the face, and delay that by over 100 K.", "rev-vdW-DF2": 723.0, "r²SCAN+rVV10": 648.0}, {"member": "Mo(N(CH3)2)4", "note": "No temperature can be given in RPBE. Any metal from the precursor by itself grows at this compound face's rates, though it would soon cover the face, so such growth may be false. The precursor's carbon has no sink in the model's main runs, so any that stays shuts the face, and limits the growth by assumption. A lack of deposition by the precursor alone, or a window's upper end, is therefore no sign that it's stable. In the other limit, if its carbon can also become graphite with no barrier, which may be too easy, the precursor alone first goes on depositing at 200 °C in rev-vdW-DF2. Only bare C atoms and chains become graphite, so any other fragments can jam the face, and delay that by over 100 K.", "rev-vdW-DF2": 473.0, "r²SCAN+rVV10": 498.0, "optB88-vdW": 473.0}, {"member": "MoBr4", "note": "None up to 923 K in RPBE. Any metal from the precursor by itself grows at this compound face's rates, though it would soon cover the face, so such growth may be false. MoBr3 leaves as fast as its vapour pressure in the model allows at 400 °C in r²SCAN+rVV10. That rate is an upper bound, and the pressure can be several powers of ten off, so any etching, onset or end of growth there is unsure.", "rev-vdW-DF2": 823.0, "r²SCAN+rVV10": 873.0, "optB88-vdW": 798.0}, {"member": "MoCl4", "note": "None up to 923 K in rev-vdW-DF2, r²SCAN+rVV10, optB88-vdW and RPBE. MoCl3 leaves as fast as its vapour pressure in the model allows at 350 °C in r²SCAN+rVV10; 375 °C in optB88-vdW. That rate is an upper bound, and the pressure can be several powers of ten off, so any etching, onset or end of growth there is unsure."}, {"member": "MoCl5", "note": "None up to 923 K in rev-vdW-DF2, r²SCAN+rVV10, optB88-vdW and RPBE. Near or below the simulated amounts of Cl*, DFT's layers rebuild the face or react, so their saturation is unsure, and a real face may go on reacting."}, {"member": "MoF5", "note": "None up to 923 K in rev-vdW-DF2, optB88-vdW and RPBE. Any metal from the precursor by itself grows at this compound face's rates, though it would soon cover the face, so such growth may be false. MoF4 leaves as fast as its vapour pressure in the model allows at 100 to 150 °C in rev-vdW-DF2; 200 to 275 °C in r²SCAN+rVV10; 150 to 225 °C in optB88-vdW. That rate is an upper bound, and the pressure can be several powers of ten off, so any etching, onset or end of growth there is unsure. Near or below the simulated amounts of F*, DFT's layers rebuild the face or react, so their saturation is unsure, and a real face may go on reacting.", "r²SCAN+rVV10": 523.0}, {"member": "MoF6", "note": "None up to 923 K in rev-vdW-DF2, r²SCAN+rVV10, optB88-vdW and RPBE. Near or below the simulated amounts of F*, DFT's layers rebuild the face or react, so their saturation is unsure, and a real face may go on reacting."}, {"member": "MoH2Cp2", "note": "No temperature can be given in rev-vdW-DF2, r²SCAN+rVV10, optB88-vdW and RPBE. The precursor's carbon has no sink in the model's main runs, so any that stays shuts the face, and limits the growth by assumption. A lack of deposition by the precursor alone, or a window's upper end, is therefore no sign that it's stable. In the other limit, if its carbon can also become graphite with no barrier, which may be too easy, the precursor alone first goes on depositing at 625 °C in rev-vdW-DF2. Only bare C atoms and chains become graphite, so any other fragments can jam the face, and delay that by over 100 K."}, {"member": "MoI4", "note": "Any metal from the precursor by itself grows at this compound face's rates, though it would soon cover the face, so such growth may be false. MoI3 leaves as fast as its vapour pressure in the model allows at 400 to 500 °C in rev-vdW-DF2; 425 to 550 °C in r²SCAN+rVV10; 425 to 500 °C in optB88-vdW. That rate is an upper bound, and the pressure can be several powers of ten off, so any etching, onset or end of growth there is unsure. In rev-vdW-DF2 MoI4's dose is over 10,000 times its vapour pressure at 50 to 75 °C, so it would probably just condense there. The model doesn't let it, so any growth there may be false.", "rev-vdW-DF2": 698.0, "r²SCAN+rVV10": 798.0, "optB88-vdW": 673.0, "RPBE": 623.0}, {"member": "MoO2Br2", "note": "None up to 923 K in rev-vdW-DF2, r²SCAN+rVV10, optB88-vdW and RPBE. MoOBr2 or SiO leaves as fast as its vapour pressure in the model allows at 550 to 575 °C in rev-vdW-DF2; 375 °C in r²SCAN+rVV10; 575 °C in optB88-vdW. That rate is an upper bound, and the pressure can be several powers of ten off, so any etching, onset or end of growth there is unsure. Near or below the simulated amounts of O*, DFT's layers rebuild the face or react, so their saturation is unsure, and a real face may go on reacting."}, {"member": "MoO2Cl2", "note": "None up to 923 K in rev-vdW-DF2, r²SCAN+rVV10, optB88-vdW and RPBE. MoOCl2 or SiO leaves as fast as its vapour pressure in the model allows at 550 to 575 °C in rev-vdW-DF2; 350 °C in r²SCAN+rVV10; 575 °C in optB88-vdW. That rate is an upper bound, and the pressure can be several powers of ten off, so any etching, onset or end of growth there is unsure. Near or below the simulated amounts of O*, DFT's layers rebuild the face or react, so their saturation is unsure, and a real face may go on reacting."}, {"member": "MoOCl4", "note": "None up to 923 K in rev-vdW-DF2, r²SCAN+rVV10, optB88-vdW and RPBE. Near or below the simulated amounts of O*, DFT's layers rebuild the face or react, so their saturation is unsure, and a real face may go on reacting."}]}, {"quantity": "the lowest temperature at which one dose of the precursor by itself leaves a C atom a nm² in broken ligands, in K", "methods_and_checks": ["Our own mean-field simulations of thermal ALD on one face of the film, every 25 °C from 50 to 650 °C, with rate constants from plane-wave DFT: rev-vdW-DF2's structures and vibrations, and each functional's single points. Doses are 10 Pa of the precursor for 2 s and 100 Pa of each co-reactant for 10 s. optB88-vdW is close kin to rev-vdW-DF2, and RPBE has no dispersion, which can give a molecule a false barrier to landing. The model has only the film's own surface and buries free carbon only where a quantity says so, so it can miss the decomposition that ends a real window. It assumes that by-products never return, so that an uphill cycle can run, that a dose of Si or B limits itself, and that just one layer of a compound film can react in a cycle, and mixes freely. It also assumes that H and a co-reactant's own species don't crowd the precursor's, though in DFT's layers they do. Many windows rest on that, so a note gives rev-vdW-DF2's value with shared crowding where it differs. Each cycle has its own list of steps, whose choice can change a carbon-bearing precursor's growth hundreds of times, and decide whether there is any. A full layer can jam, since a step's products need their whole size in it, which can give a false lack of growth. Growth can be very sensitive to those sizes: making one residue 7% smaller cut one cycle's a hundredfold, and giving fragments that differ only in H their own sizes, in place of one, moved some onsets by over 200 K, in several functionals alike. Growth counts as the film's where it's near its composition, the precursor doesn't go on depositing with its residues, and no one foreign solid stays favoured, with over one atom a nm² of its foreign elements on the face, through all the doses (in unlimited growth, the precursor's) of the last cycle, or of most of the last ones where they swing. One usually is after some dose, so a real film may be impure. Growth doesn't count as self-limited where a longer dose of the precursor, or of a co-reactant with Al or Zn, was found to raise the deposit steeply, to several layers. All four functionals put every checked deposition from a halide, a carbonyl or RuO4 too far uphill, by about half of its enthalpy's mean size, so a lack of growth, or etching, may be false even where they agree. This model missed our pass mark against published processes (70% of each outcome right, and temperatures within 50 K, better than guessing their median and 75% in order). So did an earlier version, whose cases guided its changes. It ran at its own doses, on flat faces, and is fitted to no case, but wasn't built blind to any. Growth counted, self-limited or not, at any temperature that the paper tried, unless one foreign solid stayed favoured. The figures are rev-vdW-DF2's. Its new cases are too few for a pass. Of 6 processes that grew the metal, it grew it in 3, but all of those are just old cases with one more dose. In 6 that grew an oxide or a nitride, it grew no metal, but nothing else either. For 7 precursors, its temperatures of decomposition were a mean 219 K from the published ones (42% of the absolute temperature; +162 K with its sign), or 120 K (23%; +40 K) if their carbon can become graphite, against 85 K for guessing their median. Many of the published ones are only upper bounds, and one is disputed. On the old cases, which are no test of the changes, it grew the metal in 19 of the 24 that did (RPBE in 4, and rev-vdW-DF2 in 2 if every adsorbate crowds every other), and wrongly in 3 of the 11 that didn't. It was off by 78 K (16%; +58 K) in 18 lowest reported temperatures of growth, against 47 K for guessing, and by 267 K (50%; +255 K) in 8 of decomposition, or 126 K (24%; +37 K) with graphite, against 86 K. Temperatures outside 50 to 650 °C count as those ends, and without graphite 9 of the 15 precursors didn't decompose below 650 °C. Most of the processes that grew the metal burn the ligands of Ru, Rh or Ir, and none confirms the model's growth from a chloride, or of a silicide or an aluminide. The model also missed our pass mark on published processes for Co, Cu, Ni, Pt, W and four nitrides, with no silicide or aluminide among them. They were listed beforehand, but the model was then changed after runs on closely related cycles, and a few weren't calculated. In rev-vdW-DF2 it grew the metal in 13 of 15 that did (7 if every adsorbate crowds every other, and 4 in RPBE), though two of those were only a Cu precursor's own decomposition. The count stayed at 13 until more of nitrogen's steps were added, which made it 14, but that came after these results had been seen, so the gain is no test. It grew the metal in just 2 of 12 more that had been set aside as poorer tests. It grew a conducting nitride in 2 of 10 that did, and only from 450 °C. Of 28 that gave an oxide, another nitride or nothing, it wrongly grew the conductor in 11 (4 with that crowding), and nothing in 14. With O₂ or O₃ as the only co-reactant, all 12 processes of Co, Cu, Ni and W really gave oxides, but it gave the metal in 7. It was off by a mean 122 K (23% of the absolute temperature; +89 K with its sign) in 11 lowest reported temperatures of growth, most of all on the nitrides, against 79 K for guessing their median. In 11 temperatures of decomposition, many only bounds and none on Cu or Ni, it was off by 264 K (51%; +264 K), or 135 K (26%; +84 K) with graphite, against 66 K. Those figures count as 650 °C the 2 that didn't grow below that, and the 7 that didn't decompose (1 with graphite)."], "members": [{"member": "Mo((CH3)3CN)2(N(CH3)2)2", "note": "None up to 923 K in RPBE. Perhaps lower in rev-vdW-DF2, r²SCAN+rVV10 and optB88-vdW. Any metal from the precursor by itself grows at this compound face's rates, though it would soon cover the face, so such growth may be false. The precursor's carbon has no sink in the model's main runs, so any that stays shuts the face, and limits the growth by assumption. A lack of deposition by the precursor alone, or a window's upper end, is therefore no sign that it's stable. In the other limit, if its carbon can also become graphite with no barrier, which may be too easy, the precursor alone first goes on depositing at 475 °C in rev-vdW-DF2. Only bare C atoms and chains become graphite, so any other fragments can jam the face, and delay that by over 100 K. Near or below the simulated amounts of N*, DFT's layers rebuild the face or react, so their saturation is unsure, and a real face may go on reacting.", "rev-vdW-DF2": 323.0, "r²SCAN+rVV10": 323.0, "optB88-vdW": 323.0}, {"member": "Mo(C6H6)2", "note": "None up to 923 K in RPBE. Perhaps lower in rev-vdW-DF2, r²SCAN+rVV10 and optB88-vdW. The precursor's carbon has no sink in the model's main runs, so any that stays shuts the face, and limits the growth by assumption. A lack of deposition by the precursor alone, or a window's upper end, is therefore no sign that it's stable. In the other limit, if its carbon can also become graphite with no barrier, which may be too easy, the precursor alone first goes on depositing at 500 °C in rev-vdW-DF2. Only bare C atoms and chains become graphite, so any other fragments can jam the face, and delay that by over 100 K.", "rev-vdW-DF2": 323.0, "r²SCAN+rVV10": 323.0, "optB88-vdW": 323.0}, {"member": "Mo(CO)6", "note": "None up to 923 K in rev-vdW-DF2, r²SCAN+rVV10, optB88-vdW and RPBE. Any metal from the precursor by itself grows at this compound face's rates, though it would soon cover the face, so such growth may be false. The precursor's carbon has no sink in the model's main runs, so any that stays shuts the face, and limits the growth by assumption. A lack of deposition by the precursor alone, or a window's upper end, is therefore no sign that it's stable. In the other limit, if its carbon can also become graphite with no barrier, which may be too easy, the precursor alone first goes on depositing at 450 °C in rev-vdW-DF2. Only bare C atoms and chains become graphite, so any other fragments can jam the face, and delay that by over 100 K."}, {"member": "Mo(N(CH3)2)4", "note": "None up to 923 K in RPBE. Perhaps lower in rev-vdW-DF2, r²SCAN+rVV10 and optB88-vdW. Any metal from the precursor by itself grows at this compound face's rates, though it would soon cover the face, so such growth may be false. The precursor's carbon has no sink in the model's main runs, so any that stays shuts the face, and limits the growth by assumption. A lack of deposition by the precursor alone, or a window's upper end, is therefore no sign that it's stable. In the other limit, if its carbon can also become graphite with no barrier, which may be too easy, the precursor alone first goes on depositing at 200 °C in rev-vdW-DF2. Only bare C atoms and chains become graphite, so any other fragments can jam the face, and delay that by over 100 K.", "rev-vdW-DF2": 323.0, "r²SCAN+rVV10": 323.0, "optB88-vdW": 323.0}, {"member": "MoH2Cp2", "note": "Perhaps lower in rev-vdW-DF2, r²SCAN+rVV10 and optB88-vdW. The precursor's carbon has no sink in the model's main runs, so any that stays shuts the face, and limits the growth by assumption. A lack of deposition by the precursor alone, or a window's upper end, is therefore no sign that it's stable. In the other limit, if its carbon can also become graphite with no barrier, which may be too easy, the precursor alone first goes on depositing at 625 °C in rev-vdW-DF2. Only bare C atoms and chains become graphite, so any other fragments can jam the face, and delay that by over 100 K.", "rev-vdW-DF2": 323.0, "r²SCAN+rVV10": 323.0, "optB88-vdW": 323.0, "RPBE": 773.0}], "agreement": {"margin": 25.0, "all methods but RPBE": {"on_each_member's_sign": {"agree": 4, "disagree": 0}, "on_each_pair's_order": {"agree": 0, "disagree": 0, "too_close_to_tell": 6}}, "all methods": {"on_each_member's_sign": {"agree": 4, "disagree": 0}, "on_each_pair's_order": {"agree": 0, "disagree": 0, "too_close_to_tell": 6}}, "r²SCAN+rVV10 against rev-vdW-DF2": {"on_each_member's_sign": {"agree": 4, "disagree": 0}, "on_each_pair's_order": {"agree": 0, "disagree": 0, "too_close_to_tell": 6}, "mean_difference": 0.0, "mean_absolute_difference_as_percent_of_the_mean_size": 0.0, "mean_absolute_difference_in_changes_between_members_as_percent_of_their_mean_size": null}, "optB88-vdW against rev-vdW-DF2": {"on_each_member's_sign": {"agree": 4, "disagree": 0}, "on_each_pair's_order": {"agree": 0, "disagree": 0, "too_close_to_tell": 6}, "mean_difference": 0.0, "mean_absolute_difference_as_percent_of_the_mean_size": 0.0, "mean_absolute_difference_in_changes_between_members_as_percent_of_their_mean_size": null}}}, {"quantity": "the lowest temperature at which the precursor by itself goes on depositing if its carbon can also become graphite with no barrier, in K", "methods_and_checks": ["Our own mean-field simulations of thermal ALD on one face of the film, every 25 °C from 50 to 650 °C, with rate constants from plane-wave DFT: rev-vdW-DF2's structures and vibrations, and each functional's single points. Doses are 10 Pa of the precursor for 2 s and 100 Pa of each co-reactant for 10 s. optB88-vdW is close kin to rev-vdW-DF2, and RPBE has no dispersion, which can give a molecule a false barrier to landing. The model has only the film's own surface and buries free carbon only where a quantity says so, so it can miss the decomposition that ends a real window. It assumes that by-products never return, so that an uphill cycle can run, that a dose of Si or B limits itself, and that just one layer of a compound film can react in a cycle, and mixes freely. It also assumes that H and a co-reactant's own species don't crowd the precursor's, though in DFT's layers they do. Many windows rest on that, so a note gives rev-vdW-DF2's value with shared crowding where it differs. Each cycle has its own list of steps, whose choice can change a carbon-bearing precursor's growth hundreds of times, and decide whether there is any. A full layer can jam, since a step's products need their whole size in it, which can give a false lack of growth. Growth can be very sensitive to those sizes: making one residue 7% smaller cut one cycle's a hundredfold, and giving fragments that differ only in H their own sizes, in place of one, moved some onsets by over 200 K, in several functionals alike. Growth counts as the film's where it's near its composition, the precursor doesn't go on depositing with its residues, and no one foreign solid stays favoured, with over one atom a nm² of its foreign elements on the face, through all the doses (in unlimited growth, the precursor's) of the last cycle, or of most of the last ones where they swing. One usually is after some dose, so a real film may be impure. Growth doesn't count as self-limited where a longer dose of the precursor, or of a co-reactant with Al or Zn, was found to raise the deposit steeply, to several layers. All four functionals put every checked deposition from a halide, a carbonyl or RuO4 too far uphill, by about half of its enthalpy's mean size, so a lack of growth, or etching, may be false even where they agree. This model missed our pass mark against published processes (70% of each outcome right, and temperatures within 50 K, better than guessing their median and 75% in order). So did an earlier version, whose cases guided its changes. It ran at its own doses, on flat faces, and is fitted to no case, but wasn't built blind to any. Growth counted, self-limited or not, at any temperature that the paper tried, unless one foreign solid stayed favoured. The figures are rev-vdW-DF2's. Its new cases are too few for a pass. Of 6 processes that grew the metal, it grew it in 3, but all of those are just old cases with one more dose. In 6 that grew an oxide or a nitride, it grew no metal, but nothing else either. For 7 precursors, its temperatures of decomposition were a mean 219 K from the published ones (42% of the absolute temperature; +162 K with its sign), or 120 K (23%; +40 K) if their carbon can become graphite, against 85 K for guessing their median. Many of the published ones are only upper bounds, and one is disputed. On the old cases, which are no test of the changes, it grew the metal in 19 of the 24 that did (RPBE in 4, and rev-vdW-DF2 in 2 if every adsorbate crowds every other), and wrongly in 3 of the 11 that didn't. It was off by 78 K (16%; +58 K) in 18 lowest reported temperatures of growth, against 47 K for guessing, and by 267 K (50%; +255 K) in 8 of decomposition, or 126 K (24%; +37 K) with graphite, against 86 K. Temperatures outside 50 to 650 °C count as those ends, and without graphite 9 of the 15 precursors didn't decompose below 650 °C. Most of the processes that grew the metal burn the ligands of Ru, Rh or Ir, and none confirms the model's growth from a chloride, or of a silicide or an aluminide. The model also missed our pass mark on published processes for Co, Cu, Ni, Pt, W and four nitrides, with no silicide or aluminide among them. They were listed beforehand, but the model was then changed after runs on closely related cycles, and a few weren't calculated. In rev-vdW-DF2 it grew the metal in 13 of 15 that did (7 if every adsorbate crowds every other, and 4 in RPBE), though two of those were only a Cu precursor's own decomposition. The count stayed at 13 until more of nitrogen's steps were added, which made it 14, but that came after these results had been seen, so the gain is no test. It grew the metal in just 2 of 12 more that had been set aside as poorer tests. It grew a conducting nitride in 2 of 10 that did, and only from 450 °C. Of 28 that gave an oxide, another nitride or nothing, it wrongly grew the conductor in 11 (4 with that crowding), and nothing in 14. With O₂ or O₃ as the only co-reactant, all 12 processes of Co, Cu, Ni and W really gave oxides, but it gave the metal in 7. It was off by a mean 122 K (23% of the absolute temperature; +89 K with its sign) in 11 lowest reported temperatures of growth, most of all on the nitrides, against 79 K for guessing their median. In 11 temperatures of decomposition, many only bounds and none on Cu or Ni, it was off by 264 K (51%; +264 K), or 135 K (26%; +84 K) with graphite, against 66 K. Those figures count as 650 °C the 2 that didn't grow below that, and the 7 that didn't decompose (1 with graphite)."], "members": [{"member": "Mo((CH3)3CN)2(N(CH3)2)2", "note": "No temperature can be given in RPBE. Any metal from the precursor by itself grows at this compound face's rates, though it would soon cover the face, so such growth may be false. The precursor's carbon has no sink in the model's main runs, so any that stays shuts the face, and limits the growth by assumption. A lack of deposition by the precursor alone, or a window's upper end, is therefore no sign that it's stable. In the other limit, if its carbon can also become graphite with no barrier, which may be too easy, the precursor alone first goes on depositing at 475 °C in rev-vdW-DF2. Only bare C atoms and chains become graphite, so any other fragments can jam the face, and delay that by over 100 K. Near or below the simulated amounts of N*, DFT's layers rebuild the face or react, so their saturation is unsure, and a real face may go on reacting.", "rev-vdW-DF2": 748.0, "r²SCAN+rVV10": 823.0, "optB88-vdW": 798.0}, {"member": "Mo(C6H6)2", "note": "No temperature can be given in RPBE. The precursor's carbon has no sink in the model's main runs, so any that stays shuts the face, and limits the growth by assumption. A lack of deposition by the precursor alone, or a window's upper end, is therefore no sign that it's stable. In the other limit, if its carbon can also become graphite with no barrier, which may be too easy, the precursor alone first goes on depositing at 500 °C in rev-vdW-DF2. Only bare C atoms and chains become graphite, so any other fragments can jam the face, and delay that by over 100 K.", "rev-vdW-DF2": 773.0, "r²SCAN+rVV10": 823.0, "optB88-vdW": 773.0}, {"member": "Mo(CO)6", "note": "No temperature can be given in RPBE. Any metal from the precursor by itself grows at this compound face's rates, though it would soon cover the face, so such growth may be false. The precursor's carbon has no sink in the model's main runs, so any that stays shuts the face, and limits the growth by assumption. A lack of deposition by the precursor alone, or a window's upper end, is therefore no sign that it's stable. In the other limit, if its carbon can also become graphite with no barrier, which may be too easy, the precursor alone first goes on depositing at 450 °C in rev-vdW-DF2. Only bare C atoms and chains become graphite, so any other fragments can jam the face, and delay that by over 100 K.", "rev-vdW-DF2": 723.0, "r²SCAN+rVV10": 648.0}, {"member": "Mo(N(CH3)2)4", "note": "No temperature can be given in RPBE. Any metal from the precursor by itself grows at this compound face's rates, though it would soon cover the face, so such growth may be false. The precursor's carbon has no sink in the model's main runs, so any that stays shuts the face, and limits the growth by assumption. A lack of deposition by the precursor alone, or a window's upper end, is therefore no sign that it's stable. In the other limit, if its carbon can also become graphite with no barrier, which may be too easy, the precursor alone first goes on depositing at 200 °C in rev-vdW-DF2. Only bare C atoms and chains become graphite, so any other fragments can jam the face, and delay that by over 100 K.", "rev-vdW-DF2": 473.0, "r²SCAN+rVV10": 498.0, "optB88-vdW": 473.0}, {"member": "MoH2Cp2", "note": "No temperature can be given in r²SCAN+rVV10 and RPBE. The precursor's carbon has no sink in the model's main runs, so any that stays shuts the face, and limits the growth by assumption. A lack of deposition by the precursor alone, or a window's upper end, is therefore no sign that it's stable. In the other limit, if its carbon can also become graphite with no barrier, which may be too easy, the precursor alone first goes on depositing at 625 °C in rev-vdW-DF2. Only bare C atoms and chains become graphite, so any other fragments can jam the face, and delay that by over 100 K.", "rev-vdW-DF2": 898.0, "optB88-vdW": 848.0}]}, {"quantity": "the width of the film's window of self-limited growth up to 400 °C, in K (25 for each temperature in it)", "methods_and_checks": ["Our own mean-field simulations of thermal ALD on one face of the film, every 25 °C from 50 to 650 °C, with rate constants from plane-wave DFT: rev-vdW-DF2's structures and vibrations, and each functional's single points. Doses are 10 Pa of the precursor for 2 s and 100 Pa of each co-reactant for 10 s. optB88-vdW is close kin to rev-vdW-DF2, and RPBE has no dispersion, which can give a molecule a false barrier to landing. The model has only the film's own surface and buries free carbon only where a quantity says so, so it can miss the decomposition that ends a real window. It assumes that by-products never return, so that an uphill cycle can run, that a dose of Si or B limits itself, and that just one layer of a compound film can react in a cycle, and mixes freely. It also assumes that H and a co-reactant's own species don't crowd the precursor's, though in DFT's layers they do. Many windows rest on that, so a note gives rev-vdW-DF2's value with shared crowding where it differs. Each cycle has its own list of steps, whose choice can change a carbon-bearing precursor's growth hundreds of times, and decide whether there is any. A full layer can jam, since a step's products need their whole size in it, which can give a false lack of growth. Growth can be very sensitive to those sizes: making one residue 7% smaller cut one cycle's a hundredfold, and giving fragments that differ only in H their own sizes, in place of one, moved some onsets by over 200 K, in several functionals alike. Growth counts as the film's where it's near its composition, the precursor doesn't go on depositing with its residues, and no one foreign solid stays favoured, with over one atom a nm² of its foreign elements on the face, through all the doses (in unlimited growth, the precursor's) of the last cycle, or of most of the last ones where they swing. One usually is after some dose, so a real film may be impure. Growth doesn't count as self-limited where a longer dose of the precursor, or of a co-reactant with Al or Zn, was found to raise the deposit steeply, to several layers. All four functionals put every checked deposition from a halide, a carbonyl or RuO4 too far uphill, by about half of its enthalpy's mean size, so a lack of growth, or etching, may be false even where they agree. This model missed our pass mark against published processes (70% of each outcome right, and temperatures within 50 K, better than guessing their median and 75% in order). So did an earlier version, whose cases guided its changes. It ran at its own doses, on flat faces, and is fitted to no case, but wasn't built blind to any. Growth counted, self-limited or not, at any temperature that the paper tried, unless one foreign solid stayed favoured. The figures are rev-vdW-DF2's. Its new cases are too few for a pass. Of 6 processes that grew the metal, it grew it in 3, but all of those are just old cases with one more dose. In 6 that grew an oxide or a nitride, it grew no metal, but nothing else either. For 7 precursors, its temperatures of decomposition were a mean 219 K from the published ones (42% of the absolute temperature; +162 K with its sign), or 120 K (23%; +40 K) if their carbon can become graphite, against 85 K for guessing their median. Many of the published ones are only upper bounds, and one is disputed. On the old cases, which are no test of the changes, it grew the metal in 19 of the 24 that did (RPBE in 4, and rev-vdW-DF2 in 2 if every adsorbate crowds every other), and wrongly in 3 of the 11 that didn't. It was off by 78 K (16%; +58 K) in 18 lowest reported temperatures of growth, against 47 K for guessing, and by 267 K (50%; +255 K) in 8 of decomposition, or 126 K (24%; +37 K) with graphite, against 86 K. Temperatures outside 50 to 650 °C count as those ends, and without graphite 9 of the 15 precursors didn't decompose below 650 °C. Most of the processes that grew the metal burn the ligands of Ru, Rh or Ir, and none confirms the model's growth from a chloride, or of a silicide or an aluminide. The model also missed our pass mark on published processes for Co, Cu, Ni, Pt, W and four nitrides, with no silicide or aluminide among them. They were listed beforehand, but the model was then changed after runs on closely related cycles, and a few weren't calculated. In rev-vdW-DF2 it grew the metal in 13 of 15 that did (7 if every adsorbate crowds every other, and 4 in RPBE), though two of those were only a Cu precursor's own decomposition. The count stayed at 13 until more of nitrogen's steps were added, which made it 14, but that came after these results had been seen, so the gain is no test. It grew the metal in just 2 of 12 more that had been set aside as poorer tests. It grew a conducting nitride in 2 of 10 that did, and only from 450 °C. Of 28 that gave an oxide, another nitride or nothing, it wrongly grew the conductor in 11 (4 with that crowding), and nothing in 14. With O₂ or O₃ as the only co-reactant, all 12 processes of Co, Cu, Ni and W really gave oxides, but it gave the metal in 7. It was off by a mean 122 K (23% of the absolute temperature; +89 K with its sign) in 11 lowest reported temperatures of growth, most of all on the nitrides, against 79 K for guessing their median. In 11 temperatures of decomposition, many only bounds and none on Cu or Ni, it was off by 264 K (51%; +264 K), or 135 K (26%; +84 K) with graphite, against 66 K. Those figures count as 650 °C the 2 that didn't grow below that, and the 7 that didn't decompose (1 with graphite)."], "members": [{"member": "Mo((CH3)3CN)2(N(CH3)2)2", "note": "Any metal from the precursor by itself grows at this compound face's rates, though it would soon cover the face, so such growth may be false. The precursor's carbon has no sink in the model's main runs, so any that stays shuts the face, and limits the growth by assumption. A lack of deposition by the precursor alone, or a window's upper end, is therefore no sign that it's stable. In the other limit, if its carbon can also become graphite with no barrier, which may be too easy, the precursor alone first goes on depositing at 475 °C in rev-vdW-DF2. Only bare C atoms and chains become graphite, so any other fragments can jam the face, and delay that by over 100 K. Near or below the simulated amounts of N*, DFT's layers rebuild the face or react, so their saturation is unsure, and a real face may go on reacting.", "rev-vdW-DF2": 0.0, "r²SCAN+rVV10": 0.0, "optB88-vdW": 0.0, "RPBE": 0.0}, {"member": "Mo(C6H6)2", "note": "The precursor's carbon has no sink in the model's main runs, so any that stays shuts the face, and limits the growth by assumption. A lack of deposition by the precursor alone, or a window's upper end, is therefore no sign that it's stable. In the other limit, if its carbon can also become graphite with no barrier, which may be too easy, the precursor alone first goes on depositing at 500 °C in rev-vdW-DF2. Only bare C atoms and chains become graphite, so any other fragments can jam the face, and delay that by over 100 K. ", "rev-vdW-DF2": 0.0, "r²SCAN+rVV10": 0.0, "optB88-vdW": 0.0, "RPBE": 0.0}, {"member": "Mo(CO)6", "note": "Any metal from the precursor by itself grows at this compound face's rates, though it would soon cover the face, so such growth may be false. The precursor's carbon has no sink in the model's main runs, so any that stays shuts the face, and limits the growth by assumption. A lack of deposition by the precursor alone, or a window's upper end, is therefore no sign that it's stable. In the other limit, if its carbon can also become graphite with no barrier, which may be too easy, the precursor alone first goes on depositing at 450 °C in rev-vdW-DF2. Only bare C atoms and chains become graphite, so any other fragments can jam the face, and delay that by over 100 K.", "rev-vdW-DF2": 0.0, "r²SCAN+rVV10": 0.0, "optB88-vdW": 0.0, "RPBE": 0.0}, {"member": "Mo(N(CH3)2)4", "note": "Any metal from the precursor by itself grows at this compound face's rates, though it would soon cover the face, so such growth may be false. The precursor's carbon has no sink in the model's main runs, so any that stays shuts the face, and limits the growth by assumption. A lack of deposition by the precursor alone, or a window's upper end, is therefore no sign that it's stable. In the other limit, if its carbon can also become graphite with no barrier, which may be too easy, the precursor alone first goes on depositing at 200 °C in rev-vdW-DF2. Only bare C atoms and chains become graphite, so any other fragments can jam the face, and delay that by over 100 K.", "rev-vdW-DF2": 0.0, "r²SCAN+rVV10": 0.0, "optB88-vdW": 0.0, "RPBE": 0.0}, {"member": "MoBr4", "note": "Any metal from the precursor by itself grows at this compound face's rates, though it would soon cover the face, so such growth may be false. MoBr3 leaves as fast as its vapour pressure in the model allows at 350 to 400 °C in rev-vdW-DF2; 400 to 425 °C in r²SCAN+rVV10; 375 to 400 °C in optB88-vdW. That rate is an upper bound, and the pressure can be several powers of ten off, so any etching, onset or end of growth there is unsure.", "rev-vdW-DF2": 0.0, "r²SCAN+rVV10": 0.0, "optB88-vdW": 0.0, "RPBE": 0.0}, {"member": "MoCl4", "note": "MoCl3 leaves as fast as its vapour pressure in the model allows at 350 °C in r²SCAN+rVV10; 375 °C in optB88-vdW. That rate is an upper bound, and the pressure can be several powers of ten off, so any etching, onset or end of growth there is unsure.", "rev-vdW-DF2": 0.0, "r²SCAN+rVV10": 0.0, "optB88-vdW": 0.0, "RPBE": 0.0}, {"member": "MoCl5", "note": "Up to 400 °C the film is etched as MoCl4 in only some functionals (400 °C in RPBE), so that may be their error. Near or below the simulated amounts of Cl*, DFT's layers rebuild the face or react, so their saturation is unsure, and a real face may go on reacting.", "rev-vdW-DF2": 0.0, "r²SCAN+rVV10": 0.0, "optB88-vdW": 0.0, "RPBE": 0.0}, {"member": "MoF5", "note": "Any metal from the precursor by itself grows at this compound face's rates, though it would soon cover the face, so such growth may be false. MoF4 leaves as fast as its vapour pressure in the model allows at 100 to 150 °C in rev-vdW-DF2; 200 to 275 °C in r²SCAN+rVV10; 150 to 225 °C in optB88-vdW. That rate is an upper bound, and the pressure can be several powers of ten off, so any etching, onset or end of growth there is unsure. Growth counts as self-limited at 575 to 650 °C in r²SCAN+rVV10, though it's unlimited at a lower temperature. Only thresholds tell the two apart, so it may still rise in step with the dose. Near or below the simulated amounts of F*, DFT's layers rebuild the face or react, so their saturation is unsure, and a real face may go on reacting.", "rev-vdW-DF2": 0.0, "r²SCAN+rVV10": 0.0, "optB88-vdW": 0.0, "RPBE": 0.0}, {"member": "MoF6", "note": "Near or below the simulated amounts of F*, DFT's layers rebuild the face or react, so their saturation is unsure, and a real face may go on reacting.", "rev-vdW-DF2": 0.0, "r²SCAN+rVV10": 0.0, "optB88-vdW": 0.0, "RPBE": 0.0}, {"member": "MoH2Cp2", "note": "The precursor's carbon has no sink in the model's main runs, so any that stays shuts the face, and limits the growth by assumption. A lack of deposition by the precursor alone, or a window's upper end, is therefore no sign that it's stable. In the other limit, if its carbon can also become graphite with no barrier, which may be too easy, the precursor alone first goes on depositing at 625 °C in rev-vdW-DF2. Only bare C atoms and chains become graphite, so any other fragments can jam the face, and delay that by over 100 K. ", "rev-vdW-DF2": 0.0, "r²SCAN+rVV10": 0.0, "optB88-vdW": 0.0, "RPBE": 0.0}, {"member": "MoI4", "note": "Any metal from the precursor by itself grows at this compound face's rates, though it would soon cover the face, so such growth may be false. MoI3 leaves as fast as its vapour pressure in the model allows at 400 to 500 °C in rev-vdW-DF2; 425 to 550 °C in r²SCAN+rVV10; 425 to 500 °C in optB88-vdW. That rate is an upper bound, and the pressure can be several powers of ten off, so any etching, onset or end of growth there is unsure. In rev-vdW-DF2 MoI4's dose is over 10,000 times its vapour pressure at 50 to 75 °C, so it would probably just condense there. The model doesn't let it, so any growth there may be false. Growth counts as self-limited at 500 to 525 °C in r²SCAN+rVV10, though it's unlimited at a lower temperature. Only thresholds tell the two apart, so it may still rise in step with the dose.", "rev-vdW-DF2": 0.0, "r²SCAN+rVV10": 0.0, "optB88-vdW": 0.0, "RPBE": 0.0}, {"member": "MoO2Br2", "note": "MoOBr2 or SiO leaves as fast as its vapour pressure in the model allows at 550 to 600 °C in rev-vdW-DF2; 375 °C in r²SCAN+rVV10; 550 to 625 °C in optB88-vdW. That rate is an upper bound, and the pressure can be several powers of ten off, so any etching, onset or end of growth there is unsure. Near or below the simulated amounts of O*, DFT's layers rebuild the face or react, so their saturation is unsure, and a real face may go on reacting.", "rev-vdW-DF2": 0.0, "r²SCAN+rVV10": 0.0, "optB88-vdW": 0.0, "RPBE": 0.0}, {"member": "MoO2Cl2", "note": "MoOCl2 or SiO leaves as fast as its vapour pressure in the model allows at 550 to 650 °C in rev-vdW-DF2; 350 °C in r²SCAN+rVV10; 550 to 650 °C in optB88-vdW. That rate is an upper bound, and the pressure can be several powers of ten off, so any etching, onset or end of growth there is unsure. Near or below the simulated amounts of O*, DFT's layers rebuild the face or react, so their saturation is unsure, and a real face may go on reacting.", "rev-vdW-DF2": 0.0, "r²SCAN+rVV10": 0.0, "optB88-vdW": 0.0, "RPBE": 0.0}, {"member": "MoOCl4", "note": "SiO leaves as fast as its vapour pressure in the model allows at 600 °C in rev-vdW-DF2. That rate is an upper bound, and the pressure can be several powers of ten off, so any etching, onset or end of growth there is unsure. Up to 400 °C the film is etched as MoOCl3 in only some functionals (225 and 275 to 400 °C in RPBE), so that may be their error. Near or below the simulated amounts of O*, DFT's layers rebuild the face or react, so their saturation is unsure, and a real face may go on reacting.", "rev-vdW-DF2": 0.0, "r²SCAN+rVV10": 0.0, "optB88-vdW": 0.0, "RPBE": 0.0}], "agreement": {"margin": 25.0, "all methods but RPBE": {"on_each_member's_sign": {"agree": 0, "disagree": 0, "too_close_to_tell": 14}, "on_each_pair's_order": {"agree": 0, "disagree": 0, "too_close_to_tell": 91}}, "all methods": {"on_each_member's_sign": {"agree": 0, "disagree": 0, "too_close_to_tell": 14}, "on_each_pair's_order": {"agree": 0, "disagree": 0, "too_close_to_tell": 91}}, "r²SCAN+rVV10 against rev-vdW-DF2": {"on_each_member's_sign": {"agree": 0, "disagree": 0, "too_close_to_tell": 14}, "on_each_pair's_order": {"agree": 0, "disagree": 0, "too_close_to_tell": 91}, "mean_difference": 0.0, "mean_absolute_difference_as_percent_of_the_mean_size": null, "mean_absolute_difference_in_changes_between_members_as_percent_of_their_mean_size": null}, "optB88-vdW against rev-vdW-DF2": {"on_each_member's_sign": {"agree": 0, "disagree": 0, "too_close_to_tell": 14}, "on_each_pair's_order": {"agree": 0, "disagree": 0, "too_close_to_tell": 91}, "mean_difference": 0.0, "mean_absolute_difference_as_percent_of_the_mean_size": null, "mean_absolute_difference_in_changes_between_members_as_percent_of_their_mean_size": null}, "RPBE against rev-vdW-DF2": {"on_each_member's_sign": {"agree": 0, "disagree": 0, "too_close_to_tell": 14}, "on_each_pair's_order": {"agree": 0, "disagree": 0, "too_close_to_tell": 91}, "mean_difference": 0.0, "mean_absolute_difference_as_percent_of_the_mean_size": null, "mean_absolute_difference_in_changes_between_members_as_percent_of_their_mean_size": null}}}]}